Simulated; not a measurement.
{"formula": "Re3HS4", "space_group": "C2/m", "property": "orbital make-up of the electronic states", "method": {"name": "r²SCAN, with Löwdin's projections of the states", "program": "our DFT code", "known_error": "In our tests on 61 crystals, our DFT code and VASP agreed within 0.05 eV on a centre and 1 point on a share nine times in ten, but another choice of orbitals often changes a share by 10 to 60% of itself, and typically moves a centre by 0.1 eV, or by 0.3 for an early metal's d and 0.7 for a metal's p."}, "notes": ["Our DFT code projects the states on free atoms' orbitals, made orthogonal by Löwdin's method, and our own script averages over energy, so counts and shares are approximate.", "A shell's centre is the mean energy of the middle 80% of its filled states, over all its element's atoms, and its marks are the means around their 10% and 90% points. Its count includes its share of the bonds, so a formally empty shell has one too.", "Energies are from the valence-band top, and states are counted down to −12 eV, or −17 for S 3p. A shell may have gaps between its marks, so its centre is a mean and needn't be a level. Weight in a distant band can pull a mark far out, and the centre too.", "The shares of the highest filled and the lowest empty state are means over any states that are degenerate with them. Those within 0.3 eV can differ, since a flatter band nearby can outweigh that state.", "The rest of the states lies in shells that aren't named, such as most elements' outer s, or in no orbital, as between the atoms. Most metals' empty p shells aren't projected on, so their neighbours' counts and shares take in part of that weight.", "These states are calculated without spin–orbit coupling, which would split Re 5d.", "The remaining notes are on the crystal's structure and ground state.", "The gap in r²SCAN is typically 20 to 30% too narrow, by our tests.", "With spin–orbit coupling a gap in r²SCAN is usually too narrow, so it needn't be nearer the real one than the gap without."], "structure": {"cell": {"a": 10.126, "b": 10.364, "c": 6.4, "beta": 111.24}, "sites": [["Re", "4i", 0.0731, 0, 0.3071], ["Re", "8j", 0.1265, 0.1257, 0.9975], ["H", "4e", 0.25, 0.25, 0], ["S", "4i", 0.1823, 0, 0.7247], ["S", "4i", 0.3021, 0, 0.2786], ["S", "8j", 0.0679, 0.2319, 0.2833]], "relaxed_in": "r²SCAN", "starting_structure": "a guess, made by putting other elements into another crystal's structure, and relaxing or resizing it with learned potentials"}, "values": {"filled_shells": {"Re 5d": {"electrons_per_atom": 5.5, "centre_eV": -3.16, "lower_mark_eV": -6.0, "upper_mark_eV": -0.7}, "H 1s": {"electrons_per_atom": 1.2, "centre_eV": -4.83, "lower_mark_eV": -6.8, "upper_mark_eV": -1.9}, "S 3p": {"electrons_per_atom": 4.4, "centre_eV": -3.18, "lower_mark_eV": -5.9, "upper_mark_eV": -0.9}}, "shares_within_0.3_eV_of_the_valence_band_top_percent": {"Re 5d": 64, "S 3p": 31, "the rest": 5}, "shares_within_0.3_eV_of_the_conduction_band_bottom_percent": {"Re 5d": 73, "S 3p": 16, "the rest": 10}, "shares_of_the_highest_filled_state_percent": {"Re 5d": 69, "S 3p": 27, "the rest": 5}, "shares_of_the_lowest_empty_state_percent": {"Re 5d": 73, "S 3p": 15, "the rest": 12}}, "ground_state": {"method": "r²SCAN", "program": "our DFT code", "energy_above_hull_meV_per_atom": 0, "magnetic_order": "none"}, "run_times": {"this_property": ["Our DFT code, r²SCAN single point with density of states (16 atoms, 80 k-points, 640-point k-mesh for the density of states): 22 s on 16 vCPUs (AMD EPYC)."]}}